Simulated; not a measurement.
{"series": "Local modes of Be on a site of Ga paired with another defect, in zinc-blende GaAs", "what_changes": "the partner, with the pair's charge", "about": "These values are gathered from the members' own records, and the series may have further members that aren't given here. A pair of members is compared in the methods that have both. The methods disagree on it if two put it in opposite orders, each by more than any stated margin, and it's otherwise too close to tell if one is within that margin. Signs are counted likewise. A percentage is null where the mean size is within the margin. Agreement between methods doesn't show that they're right.", "quantities": [{"quantity": "the harmonic wavenumber of the highest local vibrational mode of the defect's light atoms and their neighbours, in cm⁻¹", "methods_and_checks": ["Plane-wave PAW DFT in VASP, by finite displacements, in cells of 64 to 224 sites. Each method relaxes the defect itself, on one fixed lattice. A mode counts as local only outside the host's phonon bands, so a defect with none may still vibrate faster than one whose mode lies in a gap between them. Another method's value is for the mode that is highest in r²SCAN, though it may not be that method's own highest. It's r²SCAN's value times their ratio, which may be from a smaller cell or fewer k-points. A small v is a vacancy. For modes of heavier atoms, r²SCAN passed a check against 45 measured lines in semiconductors, with none in an oxide. It found no mode for one. Its harmonic values of the rest were 2.0% off on average and 9% at worst, and its changes between defects in one host were 8% off, with the right sign in 269 of the 270 that were over 3%. HSE06 was about 2% off, and PBEsol and RPBE 3 to 4% too low."], "members": [{"member": "Be_Ga–v_As(+2)", "note": "In r²SCAN it lies 98% above the host's phonon bands. The light atom with the largest share is Be (93%), which is nearest to As at 2.21 Å and As at 2.21 Å.", "r²SCAN": 565.0, "HSE06": 578.0, "PBEsol": 562.0, "RPBE": 591.0}, {"member": "Be_Ga–v_As(0)", "note": "In r²SCAN it lies 96% above the host's phonon bands. The light atom with the largest share is Be (93%), which is nearest to As at 2.21 Å and As at 2.21 Å.", "r²SCAN": 560.0, "HSE06": 572.0, "PBEsol": 560.0, "RPBE": 588.0}, {"member": "Be_Ga–v_Ga(-1)", "note": "In r²SCAN it lies 65% above the host's phonon bands. The light atom with the largest share is Be (93%), which is nearest to As at 2.28 Å and As at 2.28 Å. Its spin is undecided. A small gap between its levels may soften it.", "r²SCAN": 471.0, "HSE06": 494.0, "PBEsol": 436.0, "RPBE": 462.0}, {"member": "Be_Ga–Li_i(0)", "note": "In r²SCAN it lies 100% above the host's phonon bands. The light atom with the largest share is Be (89%), which is nearest to As at 2.24 Å and As at 2.35 Å. It's sensitive to the cell's size.", "r²SCAN": 572.0, "PBEsol": 566.0, "RPBE": 587.0}, {"member": "Be_Ga–O_As(0)", "note": "In r²SCAN it lies 97% above the host's phonon bands. The light atom with the largest share is Be (93%), which is nearest to As at 2.21 Å and As at 2.21 Å.", "r²SCAN": 561.0, "HSE06": 567.0, "PBEsol": 560.0, "RPBE": 580.0}, {"member": "Be_Ga–Si_Ga(0)", "note": "In r²SCAN it lies 69% above the host's phonon bands. The light atom with the largest share is Be (93%), which is nearest to As at 2.28 Å and As at 2.28 Å.", "r²SCAN": 483.0, "HSE06": 482.0, "PBEsol": 479.0, "RPBE": 514.0}, {"member": "Be_Ga–S_As(0)", "note": "In r²SCAN it lies 66% above the host's phonon bands. The light atom with the largest share is Be (93%), which is nearest to S at 2.30 Å and As at 2.30 Å.", "r²SCAN": 473.0, "HSE06": 484.0, "PBEsol": 473.0, "RPBE": 497.0}, {"member": "Be_Ga–Ga_As(-1)", "note": "In r²SCAN it lies 93% above the host's phonon bands. The light atom with the largest share is Be (93%), which is nearest to As at 2.21 Å and As at 2.21 Å.", "r²SCAN": 550.0, "HSE06": 569.0, "PBEsol": 547.0, "RPBE": 570.0}, {"member": "As_Ga–Be_Ga(+1)", "note": "In r²SCAN it lies 74% above the host's phonon bands. The light atom with the largest share is Be (93%), which is nearest to As at 2.27 Å and As at 2.27 Å.", "r²SCAN": 496.0, "HSE06": 508.0, "PBEsol": 499.0, "RPBE": 525.0}, {"member": "As_Ga–Be_Ga(-1)", "note": "In r²SCAN it lies 67% above the host's phonon bands. The light atom with the largest share is Be (93%), which is nearest to As at 2.27 Å and As at 2.28 Å.", "r²SCAN": 475.0, "HSE06": 482.0, "PBEsol": 488.0, "RPBE": 511.0}, {"member": "As_Ga–Be_Ga(0)", "note": "In r²SCAN it lies 69% above the host's phonon bands. The light atom with the largest share is Be (93%), which is nearest to As at 2.28 Å and As at 2.28 Å.", "r²SCAN": 482.0, "HSE06": 510.0, "PBEsol": 483.0, "RPBE": 510.0}, {"member": "Be_Ga–Se_As(0)", "note": "In r²SCAN it lies 71% above the host's phonon bands. The light atom with the largest share is Be (93%), which is nearest to As at 2.28 Å and As at 2.28 Å.", "r²SCAN": 487.0, "HSE06": 498.0, "PBEsol": 489.0, "RPBE": 515.0}, {"member": "Be_Ga–Sn_Ga(0)", "note": "In r²SCAN it lies 68% above the host's phonon bands. The light atom with the largest share is Be (93%), which is nearest to As at 2.29 Å and As at 2.29 Å.", "r²SCAN": 479.0, "HSE06": 486.0, "PBEsol": 490.0, "RPBE": 511.0}, {"member": "Be_Ga–Te_As(0)", "note": "In r²SCAN it lies 75% above the host's phonon bands. The light atom with the largest share is Be (93%), which is nearest to As at 2.27 Å and As at 2.27 Å.", "r²SCAN": 499.0, "HSE06": 501.0, "PBEsol": 498.0, "RPBE": 515.0}], "agreement": {"margin": 10.0, "all methods": {"on_each_member's_sign": {"agree": 14, "disagree": 0}, "on_each_pair's_order": {"agree": 53, "disagree": 2, "too_close_to_tell": 36}}, "PBEsol against r²SCAN": {"on_each_member's_sign": {"agree": 14, "disagree": 0}, "on_each_pair's_order": {"agree": 61, "disagree": 0, "too_close_to_tell": 30}, "mean_difference": -1.64, "mean_absolute_difference_as_percent_of_the_mean_size": 1.2, "mean_absolute_difference_in_changes_between_members_as_percent_of_their_mean_size": 23.0}, "RPBE against r²SCAN": {"on_each_member's_sign": {"agree": 14, "disagree": 0}, "on_each_pair's_order": {"agree": 59, "disagree": 0, "too_close_to_tell": 32}, "mean_difference": 23.1, "mean_absolute_difference_as_percent_of_the_mean_size": 4.8, "mean_absolute_difference_in_changes_between_members_as_percent_of_their_mean_size": 25.4}, "HSE06 against r²SCAN": {"on_each_member's_sign": {"agree": 13, "disagree": 0}, "on_each_pair's_order": {"agree": 48, "disagree": 1, "too_close_to_tell": 29}, "mean_difference": 11.5, "mean_absolute_difference_as_percent_of_the_mean_size": 2.3, "mean_absolute_difference_in_changes_between_members_as_percent_of_their_mean_size": 22.4}}}]}